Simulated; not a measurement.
{"property": "nucleation of a metal on a surface: a small cluster, flat against heaped", "metal": "Cu", "atoms": 5, "substrate": "monolayer 1T-PtSe₂", "series": ["Cu clusters on monolayer 1T-PtSe₂, by the number of atoms", "Clusters of 5 atoms on monolayer 1T-PtSe₂, by the metal", "Clusters of 5 Cu atoms, by the substrate"], "slab": "It's one free-standing layer. Its cell has 48 atoms.", "method": "Plane-wave PAW DFT, with a dipole correction, a 2×2 k-mesh and 0.03 eV of Gaussian smearing, from which the energies are extrapolated to none. r²SCAN+rVV10 (cutoff 570 eV) chose the structures. PBEsol (420 eV) and rev-vdW-DF2 (420 eV) relaxed those again wherever they give a value, with no wider search. Each of these has its own lattice constant. In the DFT code each final energy had a search for lower electronic states with collinear spins, which doesn't try every magnetic order. There is no spin–orbit, zero-point or thermal term, and no vibrations were calculated. The free atom is in each method's lowest state, which needn't be the real atom's.", "search": "The learned potentials PET-MAD-S v1.6.0 and PET-OMat-S v1.0.0 (with D3) and a third one relaxed 470 random, grown and altered starts, and any that split or came within 4.3 Å of its periodic image was dropped. r²SCAN+rVV10 at 450 eV on a 1×1 k-mesh shifted off Γ began to relax 21 of their low structures, and went on with 8, of which 3 had the full settings. A potential also chose some of the relaxations' steps, but every structure here ends on DFT's own forces (at most 0.06 eV/Å, or 0.08 in the other relaxed methods).", "definitions": "A cluster is heaped if an atom sits on top of others, or stands over 1.2 Å above one and clearly further from the slab, so an upright one counts. Any other is called flat, and can be tilted, puckered or even three-dimensional. Either may be a saddle. One under which a bond of the slab has parted counts apart, as reacted. Reactions, alloying and defects weren't searched for. But for their difference, the energies are of the lower of flat and heaped, and a positive binding is a gain.", "known_errors": "This method missed our own marks against measurements. In r²SCAN+rVV10, dimers' binding on metals had a median error of 47% (0.09 eV; always guessing the measured median gives 34%), too strong in 6 of 14, with the right sign in 10 of 11 changes over 0.1 eV. Lone atoms' binding, nearly all on metals, had a median error of 26% (0.53 eV; always guessing the measured median gives 15%), too strong in 21 of 26, with the right sign in 48 of 62 changes over 0.1 eV. Whether the flat cluster of six is the lower gave the observed wetting in 50 of 59 pairs, and wrongly said 'wets' in 9 and 'does not wet' in 0, while guessing that metals alone are wetted gets 50. No nitride, silica or passivated face was among these. A search of twice the effort from another seed, on 25 random pairs of this sort, ended over 0.1 eV lower for 8 of 129 structures and as much higher for 1 (by at most 1.2 eV, or 11% of that one's binding against free atoms). It found 6 forms that the first hadn't, and missed 3. With a denser mesh (and a metal one layer thicker) or a wider sheet, the binding per atom of 12 clusters of four against free atoms moved by at most 0.09 eV (2%). Heaped less flat moved by at most 0.11 eV (10% of its mean size), but for one case whose new search missed the lowest heap, by 2.0 eV.", "doubts": ["Some of these results are doubtful; see the notes after them."], "note": "Its flat form's atoms differ in height by 0.8 Å, so that form isn't a level layer.", "energies_eV": {"heaped less flat, for the whole cluster (positive if flat is lower)": {"r²SCAN+rVV10": 0.09, "PBEsol": 0.14, "rev-vdW-DF2": 0.04}, "binding per atom, against lone adatoms": {"r²SCAN+rVV10": 0.53, "PBEsol": 0.53, "rev-vdW-DF2": 0.52}, "binding of the last atom, against a lone adatom": {"r²SCAN+rVV10": 0.96, "PBEsol": 1.0, "rev-vdW-DF2": 0.9}, "energy per atom over the bulk metal": {"r²SCAN+rVV10": 1.47, "PBEsol": 1.39, "rev-vdW-DF2": 1.26}, "binding per atom, against free atoms": {"r²SCAN+rVV10": 2.66, "PBEsol": 2.69, "rev-vdW-DF2": 2.34}, "binding against two clusters, of 3 and 2 atoms": {"r²SCAN+rVV10": 1.6, "PBEsol": 1.54, "rev-vdW-DF2": 1.48}}, "agreement_on_the_sign": {"heaped less flat, for the whole cluster (positive if flat is lower)": "too close to tell, as a value is within 0.05 eV of zero", "binding per atom, against lone adatoms": "all 3 methods agree"}, "structures_in_r²SCAN+rVV10": {"surface_cell_ang": [[14.74, 0.0], [7.37, 12.76]], "flat": {"shape": "planar", "raised_atoms": 0, "distances_between_neighbours_ang": [2.31, 2.35, 2.36, 2.36, 2.36, 2.37, 2.43], "each_atom's_nearest_in_the_slab_ang": ["Se 2.32", "Se 2.42", "Se 2.31", "Se 2.35", "Se 2.33, Se 2.60"], "heights_over_the_clean_slab's_highest_atom_but_H_ang": [1.95, 2.39, 2.13, 2.12, 1.59], "largest_move_of_a_slab_atom_but_H_ang": 0.11, "bader_charge_e": 0.62, "atoms'_Hirshfeld_moments_muB": [0.0, 0.0, 0.0, 0.0, 0.0], "moment_of_the_cell_muB": 0.0, "work_function_eV": 4.45, "binding_within_the_cluster_lifted_off_and_frozen_eV": 9.18, "binding_of_that_frozen_cluster_to_the_slab_eV": 4.15, "distance_to_its_periodic_image_ang": 10.2, "atoms_from_its_middle_ang": ["Cu 2.30 0.86 -0.09", "Cu -0.01 0.74 0.36", "Cu 1.18 -1.22 0.09", "Cu -1.25 -1.24 0.09", "Cu -2.23 0.86 -0.45"], "nearest_slab_atoms_ang": ["Se 1.68 -1.93 -2.05", "Se 3.51 1.30 -2.02", "Se -3.90 1.34 -1.99", "Se -2.03 -1.92 -2.02", "Se -0.18 1.37 -1.97", "Pt -2.05 0.25 -3.34", "Pt 1.68 0.24 -3.36"]}, "heaped": {"shape": "three-dimensional", "raised_atoms": 1, "distances_between_neighbours_ang": [2.32, 2.32, 2.33, 2.34, 2.37, 2.37, 2.46, 2.46], "each_atom's_nearest_in_the_slab_ang": ["Se 4.50", "Se 2.34", "Se 2.28", "Se 2.32", "Se 2.28"], "heights_over_the_clean_slab's_highest_atom_but_H_ang": [4.0, 2.04, 2.16, 2.1, 2.16], "largest_move_of_a_slab_atom_but_H_ang": 0.05, "bader_charge_e": 0.56, "atoms'_Hirshfeld_moments_muB": [0.0, 0.0, 0.0, 0.0, 0.0], "moment_of_the_cell_muB": 0.0, "work_function_eV": 4.07, "binding_within_the_cluster_lifted_off_and_frozen_eV": 8.88, "binding_of_that_frozen_cluster_to_the_slab_eV": 4.36, "distance_to_its_periodic_image_ang": 11.3, "atoms_from_its_middle_ang": ["Cu 0.54 -0.31 1.51", "Cu -1.94 1.12 -0.45", "Cu -0.74 -0.92 -0.33", "Cu 1.71 -0.99 -0.39", "Cu 0.43 1.10 -0.33"], "nearest_slab_atoms_ang": ["Se -1.11 -1.49 -2.51", "Se 0.75 1.73 -2.51", "Se 2.56 -1.47 -2.50", "Se -2.96 1.72 -2.46"]}}, "lone_adatom": {"binding_against_the_free_atom_eV": {"r²SCAN+rVV10": 2.13, "PBEsol": 2.16, "rev-vdW-DF2": 1.82}, "in_r²SCAN+rVV10": {"each_atom's_nearest_in_the_slab_ang": ["Se 2.39, Se 2.40, Se 2.40"], "heights_over_the_clean_slab's_highest_atom_but_H_ang": [1.22], "largest_move_of_a_slab_atom_but_H_ang": 0.08, "bader_charge_e": 0.4, "atoms'_Hirshfeld_moments_muB": [0.0], "moment_of_the_cell_muB": 0.5, "work_function_eV": 4.54}}, "free_atom's_unpaired_electrons": {"r²SCAN+rVV10": 1.0, "PBEsol": 1.0, "rev-vdW-DF2": 1.0, "HSE06+D3(BJ)": 1.0}, "bulk_metal_cohesive_energy_eV": {"r²SCAN+rVV10": 4.14, "PBEsol": 4.08, "rev-vdW-DF2": 3.6}, "clean_slab_in_r²SCAN+rVV10": {"band_edges_from_the_vacuum_on_a_3x3_mesh_through_Gamma_eV": [-5.95, -4.36]}, "other_runs": "Those of the lone adatom, the clean slab and the other references are in this pair's record of two atoms, and each smaller cluster's in its own.", "notes_on_the_results": {"doubts": ["With 3 Cu a reacted structure lies lower in r²SCAN+rVV10, so the intact ones that the energies use are only metastable."]}, "run_times": ["relaxations with a learned potential, and not DFT, 5 runs (53 atoms): 1 to 22 s each on one shared H100.", "search for a cluster's structures on the learned potential PET-MAD-S v1.6.0 (53 atoms): 244 s on 8 vCPUs (AMD EPYC).", "search for a cluster's structures on the learned potential PET-OMat-S v1.0.0 (53 atoms): 179 s on 8 vCPUs (AMD EPYC).", "r²SCAN+rVV10 points of a first look at a cluster, in the DFT code, 10 runs (53 atoms): 119 to 353 s each on 8 vCPUs (AMD EPYC, AMD EPYC 9755, Intel Xeon).", "r²SCAN+rVV10 points of a first look at a cluster (first steps chosen on PET-MAD-S v1.6.0, corrected to them), in the DFT code, 8 runs (53 atoms): 168 to 414 s each on 8 vCPUs (AMD EPYC, Intel Xeon).", "r²SCAN+rVV10 points of a first look at a cluster (first steps chosen on PET-OMat-S v1.0.0, corrected to them), in the DFT code, 3 runs (53 atoms): 224 to 349 s each on 8 vCPUs (AMD EPYC 9755, Intel Xeon).", "r²SCAN+rVV10 points that relax a cluster (first steps chosen on PET-MAD-S v1.6.0, corrected to them), in the DFT code, 2 runs (53 atoms): 208 to 265 s each on 8 vCPUs (Intel Xeon).", "r²SCAN+rVV10 points that relax a cluster (first steps chosen on PET-OMat-S v1.0.0, corrected to them), in the DFT code, 2 runs (53 atoms): 89 to 138 s each on 8 vCPUs (AMD EPYC, AMD EPYC 9755).", "r²SCAN+rVV10 points that relax a cluster, in the DFT code, 4 runs (53 atoms): 189 to 605 s each on 8 vCPUs (AMD EPYC, Intel Xeon).", "r²SCAN+rVV10 points that relax a cluster, with the search for lower states, in the DFT code (53 atoms): 740 s on 16 vCPUs (Intel Xeon).", "r²SCAN+rVV10 points that relax a cluster, with the search for lower states (first steps chosen on PET-MAD-S v1.6.0, corrected to them), in the DFT code, 2 runs (53 atoms): 635 to 649 s each on 16 vCPUs (AMD EPYC).", "PBEsol points that relax a cluster, with the search for lower states (first steps chosen on PET-MAD-S v1.6.0, corrected to them), in the DFT code, 2 runs (53 atoms): 204 to 364 s each on 16 vCPUs (AMD EPYC, AMD EPYC 9755).", "rev-vdW-DF2 points that relax a cluster, with the search for lower states (first steps chosen on PET-MAD-S v1.6.0, corrected to them), in the DFT code, 2 runs (53 atoms): 237 to 291 s each on 16 vCPUs (AMD EPYC, Intel Xeon).", "r²SCAN+rVV10 single points of a cluster lifted off its slab, with the search for lower states, in the DFT code, 2 runs (5 atoms): 150 to 164 s each on 8 vCPUs (AMD EPYC, AMD EPYC 9755)."]}